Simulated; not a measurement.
{"material": "C2/c Pd₅B₂(100) on P6₃/mmc MoSe₂(0001)", "family": "metals on semiconductors and insulators", "design": {"substrate": "MoSe2", "film": "Pd5B2", "fit": 1}, "method": "One abrupt interface between two stoichiometric slabs in vacuum, at 0 K, with the film strained to the substrate. Indices are on the axes of each space group's standard setting. Each crystal was relaxed beforehand in r²SCAN+rVV10 in VASP. The learned potential PET-MAD ranked its faces and endings, and with D3 chose the arrangement, and but for magnetic metals and some other magnets set the film's thinning and inner displacements and each slab's far face, which DFT holds as they are. r²SCAN+rVV10 in our DFT code (PAW, 480 eV, dipole correction) relaxed up to 6 Å on each side of the interface, and the same atoms of each slab alone, for up to three pairs of endings. The values are those of the pair with the highest work of separation less the cost of its two cuts, which is the potential's less what the bare slabs gain in DFT. Band edges are those of the unstrained bulk crystals in HSE06, plus any spin–orbit shift from r²SCAN in VASP, lined up by the atoms' potentials in each slab's middle, and followed to the interface along any field there.", "check_against_measurements": {"summary": "The barriers were compared with published measurements on 249 pairs, whatever face was measured and with a pair's two barriers related by its measured gap, and were 0.45 eV off for electrons and 0.53 for holes (root mean square), with the largest misses on wide gaps. Their differences between two substrates under one metal beat predicting none, though for electrons only narrowly without the gaps of over 5 eV, but those between two metals on one substrate didn't: they were 0.44 eV off against 0.38, though 70% of those measured at 0.2 eV or more had the right sign. The works were compared with those of 62 pairs, mostly from liquid drops on ceramics or glass and then raised by 28% (the median by which the solid metals' calculated surface energies exceed their liquids' measured surface tensions), and were 0.76 J/m² too high on average, most of all on nitrides, SiC and diamond, and their differences were worse than predicting none (1.04 against 0.54 J/m²). The dipole is unchecked. Where two metals' barriers were calculated to differ by 0.65 eV or more, the measured difference was typically a third of that, so a ranking of metals is the calculation's, and may not hold in real contacts. The 25 electron barriers that were calculated at 0.6 eV or less, with 1.5 eV or more for holes, were 0.5 eV too low on average. About a fifth of the library was added after this comparison: most of its magnets, ordered alloys and semimetals, every crystal of over 24 atoms, and those with Pr, Nd or a noble gas. Eleven electron barriers with those metals, seven of them Cr's, were then 0.77 eV off, or 0.43 without Cr on BN, which was 2.2 eV too low. Three more were stopped unfinished.", "properties": {"electron barrier": {"bar": "missed, with an error in a change of substrate of 0.63 eV, against a bar of 0.40 and 1.31 for predicting no change", "least_change_taken_as_resolved": "0.65 eV"}, "hole barrier": {"bar": "missed, with an error in a change of substrate of 0.80 eV, against a bar of 0.40 and 1.71 for predicting no change", "least_change_taken_as_resolved": "0.8 eV"}}, "failed": {"a barrier's change between two metals on one substrate": "an error of 0.44 eV, against a bar of 0.40 and 0.38 for predicting no change", "work of separation": "an error in a change of 1.04 J/m², against a bar of 0.45 and 0.54 for predicting no change"}}, "known_limit": "Against measurements of liquid metals on crystals with a gap, this method's works of separation did worse than predicting no change. They are those of ideal, clean faces, and can be many times the measured ones, above all on diamond, SiC and nitrides.", "warnings": ["Nothing tests how far the two crystals would react in time, or whether this interface could be grown. Other faces, endings or oxygen contents can give very different values."], "caution": "Some of these results are doubtful; see the notes after them.", "substrate": {"formula": "MoSe2", "space_group": "P6_3/mmc", "lattice_lengths_A": [3.31, 3.31, 13.126], "face": "(0001)", "cells_in_the_ending": 1, "outer_planes_before_relaxing": "Se, Mo at 1.7 Å", "on_the_relaxed_bare_face": "each element's outermost atom lies at a depth of 0.0 Å for Se and 1.7 Å for Mo", "hse06_gap_eV": 1.4, "r2scan_rvv10_gap_without_spin_orbit_coupling_eV": 1.0, "spin_orbit_coupling_included": true, "bare_ionisation_energy_eV": 5.4, "bare_electron_affinity_eV": 4.0}, "film": {"formula": "Pd5B2", "space_group": "C2/c", "lattice_lengths_A": [12.818, 4.963, 5.477], "face": "(100)", "cells_in_the_ending": 1, "outer_planes_before_relaxing": "Pd₂, Pd₂B₂ at 1.3 Å, Pd₂ at 2.7 Å", "on_the_relaxed_bare_face": "each element's outermost atom lies at a depth of 0.0 Å for Pd and 1.5 Å for B", "note": "The lattice lengths are the unstrained crystal's, and the bare levels the strained film's.", "bare_work_function_eV": 4.76}, "fit": "2 cells of Pd₅B₂(100) on 6 of MoSe₂(0001), with [001] along [1-100], in 56.9 Å² and 128 atoms; the film is strained by +4.7% and +0.1% in the plane and −1.8% along its normal", "values": {"electron_barrier_eV": 0.55, "hole_barrier_eV": 0.85, "work_of_separation_J_per_m2": 1.17, "shortest_distance_across_A": 2.5, "interface_dipole_eV": 0.21}, "standard_errors": {}, "definitions": {"electron_barrier_eV": "The substrate's conduction edge less the Fermi level.", "hole_barrier_eV": "The Fermi level less the substrate's valence edge.", "work_of_separation_J_per_m2": "The energy to part the interface into two relaxed slabs, with the film still strained.", "shortest_distance_across_A": "The shortest distance between an atom of the substrate and one of the film.", "interface_dipole_eV": "How far joining raises the film's levels against the substrate's, from where a common vacuum level puts them."}, "search": ["the learned potential PET-MAD, with D3's dispersion, relaxed 48 placings of 3 pairs of endings, and has a work of separation of 1.24 J/m² for this one", "MoSe₂ ends, before relaxing and in one cell of its face, in Se, Mo at 1.7 Å", "Pd₅B₂ ends, before relaxing and in one cell of its face, in Pd₂, Pd₂B₂ at 1.3 Å, Pd₂ at 2.7 Å"], "other_endings": ["in the same DFT with Pd₅B₂ ending in Pd₂, Pd₂B₂ at 1.4 Å, Pd₂ at 2.7 Å, which ranks 0.14 J/m² behind: electron barrier 0.43 eV, hole barrier 0.97 eV, dipole +0.07 eV and work of separation 1.18 J/m², with a bare work function of 4.49 eV for Pd₅B₂ and Pd–Se nearest across (its joined cell's furthest atom, of B, moved 0.21 Å; less sure, for a slab that may have changed form)", "in the same DFT with Pd₅B₂ ending in Pd₂B₂, Pd₂ at 1.5 Å, Pd₂ at 2.4 Å, which ranks 0.39 J/m² behind: electron barrier 0.55 eV, hole barrier 0.85 eV, dipole +0.37 eV and work of separation 0.91 J/m², with a bare work function of 4.91 eV for Pd₅B₂ and Pd–Se nearest across (its joined cell's furthest atom, of B, moved 0.36 Å)"], "bonding": "shortest distance across 2.50 Å (Pd–Se, the film's atom first); contacts within 1.17 times their covalent radii and 0.7 Å of both atoms' shortest: Pd–Se 7.0 per nm² at 2.50–2.57 Å", "structure": {"cell_A": [[0.0, 5.733, 0.0], [-9.93, 0.0, 0.0], [0.0, 0.0, 50.4]], "symbols": "Se Mo Se Se Mo Se Se Mo Se Se Mo Se Se Mo Se Se Mo Se Se Mo Se Se Mo Se Se Mo Se Se Mo Se Se Mo Se Se Mo Se Se Mo Se Se Mo Se Se Mo Se Se Mo Se Se Mo Se Se Mo Se Se Mo Se Se Mo Se Se Mo Se Se Mo Se Se Mo Se Se Mo Se Pd Pd B B Pd Pd Pd Pd B B Pd Pd Pd Pd Pd Pd B B Pd Pd Pd Pd B B Pd Pd Pd Pd Pd Pd B B Pd Pd Pd Pd B B Pd Pd Pd Pd Pd Pd B B Pd Pd Pd Pd B B Pd Pd Pd Pd", "substrate_atoms": 72, "positions_from_the_learned_potential_A": [[-4.96, 0.96, 7.06], [-6.62, 1.91, 8.71], [-4.96, 0.95, 10.36], [-6.62, 1.91, 13.64], [-4.96, 0.96, 15.3], [-6.62, 1.91, 16.96], [-4.96, 0.96, 20.21], [-6.62, 1.91, 21.87], [-4.96, 0.96, 23.52], [-6.59, 1.89, 26.77], [-4.95, 0.94, 28.44], [-6.6, 1.88, 30.12], [-6.62, 3.82, 7.06], [-8.27, 4.78, 8.71], [-6.62, 3.82, 10.36], [-8.27, 4.78, 13.64], [-6.62, 3.82, 15.3], [-8.27, 4.78, 16.96], [-6.62, 3.82, 20.21], [-8.27, 4.78, 21.87], [-6.62, 3.82, 23.52], [-8.24, 4.75, 26.78], [-6.6, 3.78, 28.44], [-8.26, 4.77, 30.08], [-1.65, 0.96, 7.06], [-3.31, 1.91, 8.71], [-1.65, 0.95, 10.36], [-3.31, 1.91, 13.64], [-1.66, 0.96, 15.3], [-3.31, 1.91, 16.96], [-1.66, 0.96, 20.21], [-3.31, 1.91, 21.87], [-1.66, 0.96, 23.52], [-3.28, 1.89, 26.79], [-1.63, 0.92, 28.45], [-3.29, 1.89, 30.08], [-3.31, 3.82, 7.06], [-4.96, 4.78, 8.71], [-3.31, 3.82, 10.36], [-4.96, 4.78, 13.64], [-3.31, 3.82, 15.3], [-4.96, 4.78, 16.96], [-3.31, 3.82, 20.21], [-4.96, 4.78, 21.87], [-3.31, 3.82, 23.52], [-4.94, 4.75, 26.79], [-3.27, 3.81, 28.44], [-4.94, 4.75, 30.07], [-8.27, 0.96, 7.06], [-9.93, 1.91, 8.71], [-8.27, 0.95, 10.36], [0.0, 1.91, 13.64], [-8.27, 0.96, 15.3], [0.0, 1.91, 16.96], [-8.27, 0.96, 20.21], [0.0, 1.91, 21.87], [-8.27, 0.96, 23.52], [-9.91, 1.89, 26.78], [-8.24, 0.94, 28.43], [-9.9, 1.9, 30.07], [-9.93, 3.82, 7.06], [-1.65, 4.78, 8.71], [-9.93, 3.82, 10.36], [-1.66, 4.78, 13.64], [0.0, 3.82, 15.3], [-1.66, 4.78, 16.96], [0.0, 3.82, 20.21], [-1.66, 4.78, 21.87], [0.0, 3.82, 23.52], [-1.63, 4.76, 26.78], [-9.91, 3.81, 28.43], [-1.62, 4.75, 30.13], [-7.25, 0.05, 43.34], [-6.22, 2.92, 43.34], [-8.04, 3.88, 42.92], [-5.43, 1.02, 42.92], [-8.79, 2.1, 42.15], [-4.68, 4.97, 42.15], [-7.14, 4.1, 40.99], [-6.33, 1.24, 40.99], [-7.75, 2.5, 39.71], [-5.73, 5.36, 39.7], [-8.76, 0.54, 39.62], [-4.71, 3.41, 39.62], [-6.39, 1.38, 38.37], [-7.09, 4.25, 38.37], [-4.65, 5.04, 37.35], [-8.84, 2.18, 37.35], [-5.7, 3.21, 36.94], [-7.78, 0.35, 36.95], [-6.66, 1.85, 35.67], [-6.84, 4.71, 35.68], [-4.37, 3.36, 34.95], [-9.12, 0.5, 34.94], [-5.48, 1.84, 33.94], [-8.01, 4.72, 33.92], [-6.75, 0.43, 33.02], [-6.78, 3.26, 33.04], [-9.14, 1.87, 32.45], [-4.42, 4.73, 32.5], [-2.29, 0.05, 43.34], [-1.25, 2.92, 43.34], [-3.07, 3.88, 42.92], [-0.47, 1.02, 42.92], [-3.82, 2.1, 42.15], [-9.65, 4.97, 42.15], [-2.18, 4.1, 40.99], [-1.36, 1.24, 40.99], [-2.79, 2.5, 39.71], [-0.76, 5.36, 39.7], [-3.79, 0.54, 39.62], [-9.68, 3.41, 39.62], [-1.42, 1.38, 38.37], [-2.12, 4.25, 38.37], [-9.61, 5.04, 37.35], [-3.87, 2.18, 37.35], [-0.73, 3.22, 36.95], [-2.82, 0.35, 36.95], [-1.69, 1.85, 35.68], [-1.86, 4.72, 35.69], [-9.33, 3.36, 34.93], [-4.15, 0.49, 34.95], [-0.54, 1.84, 33.94], [-3.03, 4.7, 33.95], [-1.74, 0.39, 33.04], [-1.77, 3.29, 33.03], [-4.1, 1.86, 32.48], [-9.31, 4.73, 32.41]], "relaxed_positions_A": [[-4.96, 0.96, 7.06], [-6.62, 1.91, 8.71], [-4.96, 0.95, 10.36], [-6.62, 1.91, 13.64], [-4.96, 0.96, 15.3], [-6.62, 1.91, 16.96], [-4.96, 0.96, 20.21], [-6.62, 1.91, 21.87], [-4.96, 0.96, 23.52], [-6.62, 1.9, 26.73], [-4.98, 0.95, 28.41], [-6.63, 1.89, 30.09], [-6.62, 3.82, 7.06], [-8.27, 4.78, 8.71], [-6.62, 3.82, 10.36], [-8.27, 4.78, 13.64], [-6.62, 3.82, 15.3], [-8.27, 4.78, 16.96], [-6.62, 3.82, 20.21], [-8.27, 4.78, 21.87], [-6.62, 3.82, 23.52], [-8.27, 4.76, 26.74], [-6.63, 3.79, 28.41], [-8.28, 4.77, 30.05], [-1.65, 0.96, 7.06], [-3.31, 1.91, 8.71], [-1.65, 0.95, 10.36], [-3.31, 1.91, 13.64], [-1.66, 0.96, 15.3], [-3.31, 1.91, 16.96], [-1.66, 0.96, 20.21], [-3.31, 1.91, 21.87], [-1.66, 0.96, 23.52], [-3.31, 1.89, 26.77], [-1.65, 0.92, 28.41], [-3.32, 1.9, 30.07], [-3.31, 3.82, 7.06], [-4.96, 4.78, 8.71], [-3.31, 3.82, 10.36], [-4.96, 4.78, 13.64], [-3.31, 3.82, 15.3], [-4.96, 4.78, 16.96], [-3.31, 3.82, 20.21], [-4.96, 4.78, 21.87], [-3.31, 3.82, 23.52], [-4.96, 4.76, 26.77], [-3.29, 3.81, 28.41], [-4.96, 4.76, 30.05], [-8.27, 0.96, 7.06], [-9.93, 1.91, 8.71], [-8.27, 0.95, 10.36], [0.0, 1.91, 13.64], [-8.27, 0.96, 15.3], [0.0, 1.91, 16.96], [-8.27, 0.96, 20.21], [0.0, 1.91, 21.87], [-8.27, 0.96, 23.52], [-9.94, 1.89, 26.75], [-8.26, 0.95, 28.39], [-9.92, 1.9, 30.04], [-9.93, 3.82, 7.06], [-1.65, 4.78, 8.71], [-9.93, 3.82, 10.36], [-1.66, 4.78, 13.64], [0.0, 3.82, 15.3], [-1.66, 4.78, 16.96], [0.0, 3.82, 20.21], [-1.66, 4.78, 21.87], [0.0, 3.82, 23.52], [-1.66, 4.77, 26.74], [-9.94, 3.82, 28.39], [-1.64, 4.76, 30.1], [-7.25, 0.06, 43.36], [-6.22, 2.93, 43.36], [-8.04, 3.89, 42.94], [-5.43, 1.03, 42.94], [-8.78, 2.11, 42.16], [-4.68, 4.97, 42.16], [-7.14, 4.11, 41.0], [-6.33, 1.25, 41.0], [-7.75, 2.51, 39.72], [-5.72, 5.37, 39.71], [-8.76, 0.55, 39.63], [-4.71, 3.41, 39.63], [-6.38, 1.39, 38.38], [-7.09, 4.26, 38.38], [-4.63, 5.04, 37.38], [-8.85, 2.18, 37.37], [-5.69, 3.23, 36.94], [-7.78, 0.37, 36.94], [-6.65, 1.87, 35.68], [-6.82, 4.74, 35.68], [-4.35, 3.34, 34.96], [-9.11, 0.49, 34.94], [-5.45, 1.84, 33.96], [-7.99, 4.7, 33.96], [-6.72, 0.41, 33.06], [-6.77, 3.24, 33.06], [-9.14, 1.83, 32.45], [-4.39, 4.69, 32.48], [-2.28, 0.06, 43.36], [-1.25, 2.93, 43.36], [-3.07, 3.89, 42.94], [-0.46, 1.03, 42.94], [-3.82, 2.11, 42.16], [-9.65, 4.97, 42.16], [-2.17, 4.11, 41.0], [-1.36, 1.25, 41.0], [-2.78, 2.51, 39.72], [-0.76, 5.37, 39.71], [-3.79, 0.55, 39.63], [-9.68, 3.41, 39.63], [-1.42, 1.39, 38.38], [-2.12, 4.26, 38.38], [-9.59, 5.05, 37.37], [-3.88, 2.18, 37.38], [-0.72, 3.24, 36.95], [-2.82, 0.37, 36.95], [-1.69, 1.87, 35.69], [-1.85, 4.74, 35.69], [-9.32, 3.36, 34.94], [-4.15, 0.48, 34.96], [-0.52, 1.83, 33.97], [-3.04, 4.7, 33.97], [-1.73, 0.37, 33.07], [-1.76, 3.28, 33.06], [-4.09, 1.83, 32.48], [-9.28, 4.7, 32.42]], "largest_force_eV_per_A": 0.01}, "notes_on_the_results": {"warnings": ["The joined cell has rearranged, moving an atom of Pd in Pd₅B₂ by 1.3 Å, and another search could end elsewhere.", "Alone, the slab of Pd₅B₂ has rearranged, moving an atom of Pd by 1.3 Å, much as in the joined cell. Its bare levels are that slab's, and the work is measured against it."]}, "run_times": ["structure search with the learned potential PET-MAD and D3 (128 atoms): 189 s on 16 vCPUs (AMD EPYC).", "r²SCAN+rVV10 potentials and edges of a bulk crystal in our DFT code (6 atoms): 5 s on 16 vCPUs (AMD EPYC).", "HSE06 band edges of a bulk crystal in our DFT code (6 atoms): 9 s on 16 vCPUs (AMD EPYC).", "r²SCAN+rVV10 relaxation of a slab in our DFT code, 7 runs (56 to 128 atoms): 61 to 791 s each on 16 vCPUs (AMD EPYC, Intel Xeon).", "r²SCAN+rVV10 single point of a slab in our DFT code, 7 runs (56 to 128 atoms): 85 to 1,031 s each on 16 vCPUs (Intel Xeon)."]}